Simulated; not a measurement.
{"material": "Pmn2₁ Cu₂HgSiS₄(010) on Fm-3m CsH(100)", "family": "junctions of semiconductors and insulators", "design": {"substrate": "CsH", "film": "Cu2HgSiS4", "fit": 1}, "method": "One abrupt interface between two stoichiometric slabs in vacuum, at 0 K, with the film strained to the substrate. Indices are on the axes of each space group's standard setting. Each crystal was relaxed beforehand in r²SCAN+rVV10 in VASP. The learned potential PET-MAD ranked its faces and endings, and with D3 chose the arrangement, and but for magnetic metals and some other magnets set the film's thinning and inner displacements and each slab's far face, which DFT holds as they are. r²SCAN+rVV10 in our DFT code (PAW, 480 eV, dipole correction) relaxed up to 6 Å on each side of the interface, and the same atoms of each slab alone, for up to three pairs of endings. The values are those of the pair with the highest work of separation less the cost of its two cuts, which is the potential's less what the bare slabs gain in DFT. Band edges are those of the unstrained bulk crystals in HSE06, plus any spin–orbit shift from r²SCAN in VASP, lined up by the atoms' potentials in each slab's middle, and followed to the interface along any field there.", "check_against_measurements": {"summary": "The valence offsets were compared with published measurements on 103 pairs, whatever face was measured, and the conduction offsets on 40, many of them derived from measured gaps. They were 0.91 and 0.93 eV off (root mean square). Half of the valence offsets were within 0.38 eV, but 19 missed by over 1 eV, and the worst by 3.9 eV. Sorted afterwards, those with a face that is said to be made neutral by a partly filled plane, or with a warning of a field, did no better than predicting no change, and those with a gap of over 6 eV were about 1.2 eV off. The work and the dipole are unchecked. About a fifth of the library was added after this comparison: most of its magnets, ordered alloys and semimetals, every crystal of over 24 atoms, and those with Pr, Nd or a noble gas.", "properties": {"valence offset": {"bar": "missed, with a mean error in a change of 0.92 eV, against a bar of 0.35 and 1.76 for predicting no change", "least_change_taken_as_resolved": "0.95 eV"}, "conduction offset": {"bar": "missed, with a mean error in a change of 0.70 eV, against a bar of 0.35 and 1.42 for predicting no change", "least_change_taken_as_resolved": "0.95 eV"}}}, "known_limit": "Our DFT code often warns that a k-mesh, which is shifted off Γ, lacks the crystal's symmetry. For 107 bulk crystals with that warning, the HSE06 gaps were within 0.1 eV of VASP's. Its effect on the slabs is untested.", "warnings": ["Nothing tests how far the two crystals would react in time, or whether this interface could be grown. Other faces, endings or oxygen contents can give very different values."], "caution": "Some of these results are doubtful; see the notes after them.", "substrate": {"formula": "CsH", "space_group": "Fm-3m", "lattice_lengths_A": [6.315, 6.315, 6.315], "face": "(100)", "cells_in_the_ending": 1, "outer_planes_before_relaxing": "CsH, CsH at 3.2 Å", "on_the_relaxed_bare_face": "each element's outermost atom lies at a depth of 0.0 Å for Cs and 0.1 Å for H", "hse06_gap_eV": 3.22, "r2scan_rvv10_gap_without_spin_orbit_coupling_eV": 2.56, "spin_orbit_coupling_included": true, "bare_ionisation_energy_eV": 3.59, "bare_electron_affinity_eV": 0.37}, "film": {"formula": "Cu2HgSiS4", "space_group": "Pmn2_1", "lattice_lengths_A": [7.58, 6.42, 6.249], "face": "(010)", "cells_in_the_ending": 1, "outer_planes_before_relaxing": "Cu₂S₂, SiS at 0.9 Å, HgS at 1.2 Å", "on_the_relaxed_bare_face": "each element's outermost atom lies at a depth of 0.0 Å for S, 0.8 Å for Cu, 1.0 Å for Si and 1.2 Å for Hg", "note": "The lattice lengths are the unstrained crystal's, and the bare levels the strained film's.", "hse06_gap_eV": 1.64, "r2scan_rvv10_gap_without_spin_orbit_coupling_eV": 0.74, "spin_orbit_coupling_included": true, "bare_ionisation_energy_eV": 5.91, "bare_electron_affinity_eV": 4.27}, "fit": "3 cells of Cu₂HgSiS₄(010) on 7 of CsH(100), with [10-1] along [01-3], in 139.6 Å² and 276 atoms; the film is strained by +1.7% and −3.4% in the plane and +0.9% along its normal", "values": {"valence_offset_eV": -1.03, "conduction_offset_eV": -2.61, "work_of_separation_J_per_m2": 0.38, "shortest_distance_across_A": 1.55, "interface_dipole_eV": 1.3, "alignment": "staggered (type II), with the lower conduction edge in Cu₂HgSiS₄ and the higher valence edge in CsH"}, "standard_errors": {"valence_offset_eV": 0.2, "conduction_offset_eV": 0.2, "interface_dipole_eV": 0.2}, "definitions": {"valence_offset_eV": "The film's valence edge less the substrate's.", "conduction_offset_eV": "The film's conduction edge less the substrate's.", "work_of_separation_J_per_m2": "The energy to part the interface into two relaxed slabs, with the film still strained.", "shortest_distance_across_A": "The shortest distance between an atom of the substrate and one of the film.", "interface_dipole_eV": "How far joining raises the film's levels against the substrate's, from where a common vacuum level puts them.", "standard_errors": "Rough allowances for tied endings, a field in a slab, charge in r²SCAN's bands or a semimetal's gap on the k-mesh. They aren't statistical, and leave out the method's own error."}, "search": ["the learned potential PET-MAD, with D3's dispersion, relaxed 32 placings, and has a work of separation of 0.51 J/m² for this one", "CsH ends, before relaxing and in one cell of its face, in CsH, CsH at 3.2 Å", "Cu₂HgSiS₄ ends, before relaxing and in one cell of its face, in Cu₂S₂, SiS at 0.9 Å, HgS at 1.2 Å"], "other_endings": [], "bonding": "shortest distance across 1.55 Å (Cu–H, the film's atom first); contacts within 1.17 times their covalent radii and 0.7 Å of both atoms' shortest: Cu–H 0.7 per nm² at 1.55 Å, S–Cs 8.6 per nm² at 3.48–3.98 Å, Cu–Cs 2.1 per nm² at 3.85–4.02 Å, Hg–Cs 0.7 per nm² at 4.24 Å", "structure": {"cell_A": [[4.465, 8.93, 0.0], [-13.395, 4.465, 0.0], [0.0, 0.0, 56.0]], "symbols": "Cs H Cs H Cs H Cs H Cs H Cs H Cs H Cs H Cs H Cs H Cs H Cs H Cs H Cs H Cs H Cs H Cs H Cs H Cs H Cs H Cs H Cs H Cs H Cs H Cs H Cs H Cs H Cs H Cs H Cs H Cs H Cs H Cs H Cs H Cs H Cs H Cs H Cs H Cs H Cs H Cs H Cs H S S Cu Cu S Si Hg S S Hg Si S Cu Cu S S S S Cu Cu S Si Hg S S Hg Si S Cu Cu S S S S Cu Cu S Si Hg S S Hg Si S Cu Cu S S S S Cu Cu S Si Hg S S Hg Si S Cu Cu S S S S Cu Cu S Si Hg S S Hg Si S Cu Cu S S S S Cu Cu S Si Hg S S Hg Si S Cu Cu S S S S Cu Cu S Si Hg S S Hg Si S Cu Cu S S S S Cu Cu S Si Hg S S Hg Si S Cu Cu S S S S Cu Cu S Si Hg S S Hg Si S Cu Cu S S S S Cu Cu S Si Hg S S Hg Si S Cu Cu S S S S Cu Cu S Si Hg S S Hg Si S Cu Cu S S S S Cu Cu S Si Hg S S Hg Si S Cu Cu S S", "substrate_atoms": 84, "positions_from_the_learned_potential_A": [[-6.7, 6.7, 6.54], [-8.94, 8.92, 6.61], [-8.92, 4.47, 9.7], [-6.71, 6.7, 9.68], [-6.7, 6.7, 12.86], [-8.93, 4.47, 12.86], [-8.93, 4.47, 16.02], [-6.7, 6.7, 16.02], [-6.65, 6.64, 19.33], [-9.0, 4.48, 19.13], [-8.91, 4.33, 22.8], [-6.71, 6.6, 22.29], [-6.7, 11.16, 6.54], [4.46, 8.92, 6.61], [-8.92, 8.94, 9.7], [-6.71, 11.16, 9.68], [-6.7, 11.16, 12.86], [-8.93, 8.93, 12.86], [-8.93, 8.93, 16.02], [-6.7, 11.16, 16.02], [-6.66, 11.07, 19.25], [-9.0, 8.86, 19.17], [-8.86, 9.06, 22.52], [-6.67, 11.2, 22.16], [-2.23, 6.7, 6.54], [-4.47, 8.92, 6.61], [-4.45, 4.47, 9.7], [-2.24, 6.7, 9.68], [-2.23, 6.7, 12.86], [-4.47, 4.47, 12.86], [-4.47, 4.47, 16.02], [-2.23, 6.7, 16.02], [-2.22, 6.67, 19.28], [-4.45, 4.44, 19.12], [-4.39, 4.37, 22.75], [-2.19, 6.68, 22.22], [-2.23, 11.16, 6.54], [-8.94, 4.46, 6.61], [-4.45, 8.94, 9.7], [-2.24, 11.16, 9.68], [-2.23, 11.16, 12.86], [-4.47, 8.93, 12.86], [-4.47, 8.93, 16.02], [-2.23, 11.16, 16.02], [-2.23, 11.15, 19.28], [-4.45, 8.88, 19.12], [-4.4, 8.88, 22.78], [-2.22, 11.12, 22.19], [-11.16, 6.7, 6.54], [-0.01, 4.46, 6.61], [-13.38, 4.47, 9.7], [-11.17, 6.7, 9.68], [-11.16, 6.7, 12.86], [0.0, 0.0, 12.86], [0.0, 0.0, 16.02], [-11.16, 6.7, 16.02], [-11.15, 6.63, 19.14], [-13.33, 4.47, 19.17], [4.4, 8.85, 22.64], [-10.94, 6.54, 23.71], [2.23, 6.7, 6.54], [-0.01, 8.92, 6.61], [0.01, 4.47, 9.7], [2.22, 6.7, 9.68], [2.23, 6.7, 12.86], [-0.0, 4.47, 12.86], [-0.0, 4.47, 16.02], [2.23, 6.7, 16.02], [2.25, 6.73, 19.26], [0.09, 4.4, 19.14], [0.01, 4.42, 22.5], [2.2, 6.68, 22.22], [-2.23, 2.23, 6.54], [-4.47, 4.46, 6.61], [0.01, 8.94, 9.7], [-2.24, 2.23, 9.68], [-2.23, 2.23, 12.86], [-0.0, 8.93, 12.86], [-0.0, 8.93, 16.02], [-2.23, 2.23, 16.02], [-2.25, 2.22, 19.22], [-0.0, 8.91, 19.14], [0.07, 8.92, 22.58], [-2.17, 2.17, 22.09], [1.17, 9.85, 49.46], [-4.02, 5.06, 49.45], [-1.36, 1.59, 48.65], [-2.0, 5.45, 48.64], [-13.15, 4.53, 48.76], [0.8, 8.03, 48.42], [1.57, 4.38, 48.23], [-0.89, 3.65, 47.97], [1.23, 8.11, 46.29], [3.68, 8.8, 46.3], [-1.47, 3.55, 45.92], [-3.53, 3.01, 45.78], [-11.5, 6.87, 45.06], [1.09, 6.2, 45.08], [-0.34, 2.03, 44.92], [-1.05, 5.42, 44.96], [1.18, 9.83, 42.91], [-4.08, 5.04, 42.94], [-1.15, 1.71, 42.81], [-1.84, 5.38, 42.83], [-13.22, 4.49, 42.07], [0.74, 8.01, 41.88], [1.44, 4.33, 41.71], [-0.99, 3.64, 41.6], [1.24, 8.11, 39.8], [3.68, 8.8, 39.69], [-1.5, 3.54, 39.52], [-3.55, 3.0, 39.33], [-11.51, 6.87, 38.58], [1.08, 6.18, 38.59], [-0.36, 2.07, 38.46], [-1.05, 5.37, 38.5], [1.18, 9.83, 36.43], [-4.08, 5.04, 36.46], [-1.15, 1.71, 36.33], [-1.84, 5.38, 36.35], [-13.22, 4.49, 35.59], [0.74, 8.01, 35.4], [1.44, 4.33, 35.23], [-0.99, 3.64, 35.12], [1.24, 8.11, 33.32], [3.68, 8.8, 33.21], [-1.5, 3.54, 33.04], [-3.55, 3.0, 32.85], [-11.51, 6.87, 32.1], [1.08, 6.18, 32.11], [-0.36, 2.07, 31.98], [-1.05, 5.37, 32.02], [1.16, 9.89, 29.93], [-4.07, 5.02, 30.0], [-1.16, 1.72, 29.86], [-1.83, 5.36, 29.88], [-13.23, 4.49, 29.14], [0.76, 8.01, 29.0], [1.42, 4.36, 28.66], [-1.02, 3.62, 28.63], [1.33, 8.06, 26.92], [3.74, 8.94, 26.75], [-1.42, 3.56, 26.51], [-3.46, 3.01, 26.12], [-11.43, 6.84, 25.16], [0.93, 5.97, 26.25], [-0.3, 2.11, 25.44], [-1.12, 5.43, 25.56], [-4.79, 8.36, 49.46], [-9.97, 3.57, 49.45], [-2.85, 9.04, 48.65], [-7.95, 3.96, 48.64], [-1.25, 7.5, 48.76], [-5.15, 6.54, 48.42], [-4.38, 2.89, 48.23], [-2.37, 11.09, 47.97], [-4.72, 6.63, 46.29], [-2.27, 7.32, 46.3], [-2.96, 10.99, 45.92], [-5.02, 10.45, 45.78], [0.41, 9.85, 45.06], [-4.87, 4.71, 45.08], [-1.83, 9.47, 44.92], [-7.01, 3.93, 44.96], [-4.77, 8.35, 42.91], [-10.04, 3.56, 42.94], [-2.64, 9.16, 42.81], [-7.79, 3.9, 42.83], [-1.32, 7.47, 42.07], [-5.21, 6.52, 41.88], [-4.51, 2.84, 41.71], [-2.48, 11.08, 41.6], [-4.71, 6.62, 39.8], [-2.27, 7.31, 39.69], [-2.98, 10.98, 39.52], [-5.04, 10.44, 39.33], [0.4, 9.85, 38.58], [-4.87, 4.69, 38.59], [-1.85, 9.51, 38.46], [-7.01, 3.88, 38.5], [-4.77, 8.35, 36.43], [-10.04, 3.56, 36.46], [-2.64, 9.16, 36.33], [-7.79, 3.9, 36.35], [-1.32, 7.47, 35.59], [-5.21, 6.52, 35.4], [-4.51, 2.84, 35.23], [-2.48, 11.08, 35.12], [-4.71, 6.62, 33.32], [-2.27, 7.31, 33.21], [-2.98, 10.98, 33.04], [-5.04, 10.44, 32.85], [0.4, 9.85, 32.1], [-4.87, 4.69, 32.11], [-1.85, 9.51, 31.98], [-7.01, 3.88, 32.02], [-4.81, 8.41, 29.95], [-10.05, 3.55, 29.95], [-2.66, 9.14, 29.87], [-7.81, 3.89, 29.88], [-1.29, 7.46, 29.18], [-5.22, 6.54, 29.03], [-4.58, 2.86, 28.68], [-2.56, 11.06, 28.65], [-4.65, 6.65, 26.96], [-2.24, 7.4, 26.82], [-2.95, 11.03, 26.53], [-4.97, 10.54, 26.05], [0.24, 9.89, 26.32], [-5.0, 4.54, 26.42], [-1.81, 9.53, 25.52], [-6.97, 3.96, 25.61], [-10.74, 6.87, 49.46], [1.93, 6.55, 49.45], [-8.8, 7.55, 48.65], [-9.44, 11.4, 48.64], [-7.2, 6.02, 48.76], [-11.1, 5.05, 48.42], [-5.87, 10.33, 48.23], [-8.33, 9.6, 47.97], [-10.67, 5.14, 46.29], [-8.23, 5.83, 46.3], [-8.91, 9.5, 45.92], [-10.97, 8.96, 45.78], [-5.55, 8.36, 45.06], [-6.35, 12.15, 45.08], [-7.78, 7.98, 44.92], [-8.49, 11.37, 44.96], [-10.72, 6.86, 42.91], [1.87, 6.53, 42.94], [-8.59, 7.67, 42.81], [-9.28, 11.34, 42.83], [-7.27, 5.98, 42.07], [-11.17, 5.03, 41.88], [-6.0, 10.28, 41.71], [-8.43, 9.6, 41.6], [-10.67, 5.13, 39.8], [-8.23, 5.82, 39.69], [-8.94, 9.5, 39.52], [-10.99, 8.96, 39.33], [-5.56, 8.36, 38.58], [-6.36, 12.13, 38.59], [-7.8, 8.02, 38.46], [-8.49, 11.33, 38.5], [-10.72, 6.86, 36.43], [1.87, 6.53, 36.46], [-8.59, 7.67, 36.33], [-9.28, 11.34, 36.35], [-7.27, 5.98, 35.59], [-11.17, 5.03, 35.4], [-6.0, 10.28, 35.23], [-8.43, 9.6, 35.12], [-10.67, 5.13, 33.32], [-8.23, 5.82, 33.21], [-8.94, 9.5, 33.04], [-10.99, 8.96, 32.85], [-5.56, 8.36, 32.1], [-6.36, 12.13, 32.11], [-7.8, 8.02, 31.98], [-8.49, 11.33, 32.02], [-10.76, 6.9, 29.93], [1.88, 6.51, 30.01], [-8.62, 7.67, 29.87], [-9.28, 11.34, 29.89], [-7.27, 5.98, 29.16], [-11.19, 5.07, 28.93], [-6.08, 10.32, 28.64], [-8.51, 9.59, 28.65], [-10.72, 5.21, 26.83], [-8.3, 5.88, 26.8], [-8.94, 9.49, 26.55], [-10.95, 8.83, 26.22], [-5.72, 8.51, 26.39], [-6.58, 12.02, 26.28], [-7.72, 8.03, 25.58], [-8.56, 11.32, 25.54]], "relaxed_positions_A": [[-6.7, 6.7, 6.54], [-8.94, 8.92, 6.61], [-8.92, 4.47, 9.7], [-6.71, 6.7, 9.68], [-6.7, 6.7, 12.86], [-8.93, 4.47, 12.86], [-8.93, 4.47, 16.02], [-6.7, 6.7, 16.02], [-6.65, 6.65, 19.24], [-8.98, 4.48, 19.27], [-8.85, 4.32, 22.54], [-6.69, 6.65, 22.31], [-6.7, 11.16, 6.54], [4.46, 8.92, 6.61], [-8.92, 8.94, 9.7], [-6.71, 11.16, 9.68], [-6.7, 11.16, 12.86], [-8.93, 8.93, 12.86], [-8.93, 8.93, 16.02], [-6.7, 11.16, 16.02], [-6.67, 11.1, 19.18], [-8.98, 8.87, 19.25], [-8.87, 9.04, 22.41], [-6.69, 11.19, 22.22], [-2.23, 6.7, 6.54], [-4.47, 8.92, 6.61], [-4.45, 4.47, 9.7], [-2.24, 6.7, 9.68], [-2.23, 6.7, 12.86], [-4.47, 4.47, 12.86], [-4.47, 4.47, 16.02], [-2.23, 6.7, 16.02], [-2.23, 6.68, 19.2], [-4.45, 4.44, 19.23], [-4.42, 4.39, 22.55], [-2.19, 6.66, 22.25], [-2.23, 11.16, 6.54], [-8.94, 4.46, 6.61], [-4.45, 8.94, 9.7], [-2.24, 11.16, 9.68], [-2.23, 11.16, 12.86], [-4.47, 8.93, 12.86], [-4.47, 8.93, 16.02], [-2.23, 11.16, 16.02], [-2.24, 11.15, 19.19], [-4.45, 8.9, 19.24], [-4.42, 8.89, 22.56], [-2.22, 11.13, 22.19], [-11.16, 6.7, 6.54], [-0.01, 4.46, 6.61], [-13.38, 4.47, 9.7], [-11.17, 6.7, 9.68], [-11.16, 6.7, 12.86], [0.0, 0.0, 12.86], [0.0, 0.0, 16.02], [-11.16, 6.7, 16.02], [-11.15, 6.66, 19.06], [-13.34, 4.48, 19.28], [4.37, 8.84, 22.5], [-10.89, 6.5, 23.73], [2.23, 6.7, 6.54], [-0.01, 8.92, 6.61], [0.01, 4.47, 9.7], [2.22, 6.7, 9.68], [2.23, 6.7, 12.86], [0.0, 4.47, 12.86], [0.0, 4.47, 16.02], [2.23, 6.7, 16.02], [2.24, 6.72, 19.19], [0.08, 4.41, 19.22], [-0.03, 4.42, 22.37], [2.2, 6.66, 22.3], [-2.23, 2.23, 6.54], [-4.47, 4.46, 6.61], [0.01, 8.94, 9.7], [-2.24, 2.23, 9.68], [-2.23, 2.23, 12.86], [0.0, 8.93, 12.86], [0.0, 8.93, 16.02], [-2.23, 2.23, 16.02], [-2.26, 2.23, 19.14], [0.0, 8.91, 19.2], [0.0, 8.92, 22.39], [-2.2, 2.18, 22.13], [1.13, 9.85, 49.46], [-4.05, 5.06, 49.45], [-1.39, 1.6, 48.66], [-2.03, 5.45, 48.64], [-13.19, 4.53, 48.77], [0.77, 8.03, 48.43], [1.54, 4.38, 48.24], [-0.92, 3.65, 47.98], [1.2, 8.12, 46.3], [3.65, 8.81, 46.31], [-1.5, 3.55, 45.92], [-3.56, 3.01, 45.78], [-11.53, 6.87, 45.07], [1.06, 6.2, 45.09], [-0.37, 2.03, 44.93], [-1.08, 5.42, 44.97], [1.15, 9.84, 42.91], [-4.12, 5.05, 42.94], [-1.18, 1.72, 42.82], [-1.87, 5.39, 42.83], [-13.25, 4.49, 42.08], [0.71, 8.01, 41.89], [1.41, 4.33, 41.72], [-1.02, 3.65, 41.61], [1.21, 8.11, 39.81], [3.65, 8.8, 39.7], [-1.53, 3.55, 39.52], [-3.58, 3.01, 39.34], [-11.54, 6.88, 38.58], [1.05, 6.18, 38.59], [-0.39, 2.07, 38.47], [-1.08, 5.38, 38.5], [1.15, 9.84, 36.43], [-4.12, 5.05, 36.46], [-1.18, 1.72, 36.34], [-1.87, 5.39, 36.35], [-13.25, 4.49, 35.6], [0.71, 8.01, 35.41], [1.41, 4.33, 35.24], [-1.02, 3.65, 35.13], [1.21, 8.11, 33.33], [3.65, 8.8, 33.22], [-1.53, 3.55, 33.04], [-3.58, 3.01, 32.86], [-11.54, 6.88, 32.1], [1.05, 6.18, 32.11], [-0.39, 2.07, 31.99], [-1.08, 5.38, 32.02], [1.14, 9.87, 29.95], [-4.1, 5.01, 30.0], [-1.18, 1.71, 29.85], [-1.86, 5.38, 29.86], [-13.24, 4.5, 29.13], [0.75, 8.0, 28.99], [1.45, 4.33, 28.62], [-1.01, 3.64, 28.64], [1.34, 8.08, 26.92], [3.78, 8.93, 26.7], [-1.41, 3.56, 26.52], [-3.47, 3.03, 26.12], [-11.42, 6.86, 25.14], [0.96, 5.98, 26.23], [-0.3, 2.12, 25.44], [-1.09, 5.42, 25.54], [-4.82, 8.36, 49.46], [-10.01, 3.57, 49.45], [-2.88, 9.04, 48.66], [-7.98, 3.96, 48.64], [-1.28, 7.51, 48.77], [-5.18, 6.54, 48.43], [-4.41, 2.89, 48.24], [-2.41, 11.09, 47.98], [-4.75, 6.63, 46.3], [-2.3, 7.32, 46.31], [-2.99, 10.99, 45.92], [-5.05, 10.46, 45.78], [0.38, 9.85, 45.07], [-4.9, 4.71, 45.09], [-1.86, 9.48, 44.93], [-7.04, 3.93, 44.97], [-4.8, 8.35, 42.91], [-10.07, 3.56, 42.94], [-2.67, 9.16, 42.82], [-7.82, 3.9, 42.83], [-1.35, 7.47, 42.08], [-5.25, 6.52, 41.89], [-4.54, 2.84, 41.72], [-2.51, 11.09, 41.61], [-4.75, 6.62, 39.81], [-2.31, 7.31, 39.7], [-3.02, 10.99, 39.52], [-5.07, 10.45, 39.34], [0.36, 9.85, 38.58], [-4.9, 4.69, 38.59], [-1.88, 9.52, 38.47], [-7.04, 3.89, 38.5], [-4.8, 8.35, 36.43], [-10.07, 3.56, 36.46], [-2.67, 9.16, 36.34], [-7.82, 3.9, 36.35], [-1.35, 7.47, 35.6], [-5.25, 6.52, 35.41], [-4.54, 2.84, 35.24], [-2.51, 11.09, 35.13], [-4.75, 6.62, 33.33], [-2.31, 7.31, 33.22], [-3.02, 10.99, 33.04], [-5.07, 10.45, 32.86], [0.36, 9.85, 32.1], [-4.9, 4.69, 32.11], [-1.88, 9.52, 31.99], [-7.04, 3.89, 32.02], [-4.81, 8.39, 29.96], [-10.06, 3.54, 29.97], [-2.67, 9.16, 29.84], [-7.82, 3.91, 29.86], [-1.31, 7.48, 29.16], [-5.23, 6.53, 29.01], [-4.54, 2.84, 28.63], [-2.55, 11.08, 28.63], [-4.64, 6.66, 26.95], [-2.19, 7.39, 26.75], [-2.93, 11.03, 26.5], [-4.97, 10.53, 26.03], [0.24, 9.91, 26.28], [-5.02, 4.56, 26.34], [-1.8, 9.53, 25.48], [-7.0, 3.95, 25.55], [-10.77, 6.87, 49.46], [1.9, 6.55, 49.45], [-8.83, 7.55, 48.66], [-9.47, 11.4, 48.64], [-7.23, 6.02, 48.77], [-11.13, 5.05, 48.43], [-5.9, 10.33, 48.24], [-8.36, 9.6, 47.98], [-10.7, 5.14, 46.3], [-8.26, 5.83, 46.31], [-8.94, 9.5, 45.92], [-11.0, 8.97, 45.78], [-5.58, 8.36, 45.07], [-6.39, 12.15, 45.09], [-7.82, 7.99, 44.93], [-8.53, 11.37, 44.97], [-10.75, 6.86, 42.91], [1.84, 6.54, 42.94], [-8.62, 7.67, 42.82], [-9.31, 11.34, 42.83], [-7.3, 5.98, 42.08], [-11.2, 5.03, 41.89], [-6.03, 10.28, 41.72], [-8.47, 9.6, 41.61], [-10.7, 5.13, 39.81], [-8.26, 5.83, 39.7], [-8.97, 9.5, 39.52], [-11.02, 8.96, 39.34], [-5.59, 8.36, 38.58], [-6.39, 12.13, 38.59], [-7.83, 8.03, 38.47], [-8.53, 11.33, 38.5], [-10.75, 6.86, 36.43], [1.84, 6.54, 36.46], [-8.62, 7.67, 36.34], [-9.31, 11.34, 36.35], [-7.3, 5.98, 35.6], [-11.2, 5.03, 35.41], [-6.03, 10.28, 35.24], [-8.47, 9.6, 35.13], [-10.7, 5.13, 33.33], [-8.26, 5.83, 33.22], [-8.97, 9.5, 33.04], [-11.02, 8.96, 32.86], [-5.59, 8.36, 32.1], [-6.39, 12.13, 32.11], [-7.83, 8.03, 31.99], [-8.53, 11.33, 32.02], [-10.77, 6.89, 29.95], [1.86, 6.5, 30.01], [-8.63, 7.68, 29.85], [-9.31, 11.35, 29.87], [-7.28, 5.99, 29.13], [-11.18, 5.05, 28.94], [-6.02, 10.31, 28.61], [-8.48, 9.61, 28.66], [-10.71, 5.2, 26.86], [-8.28, 5.87, 26.73], [-8.92, 9.5, 26.55], [-10.94, 8.83, 26.23], [-5.72, 8.51, 26.33], [-6.57, 12.02, 26.25], [-7.74, 8.04, 25.55], [-8.56, 11.33, 25.52]], "largest_force_eV_per_A": 0.046}, "notes_on_the_results": {"warnings": ["In r²SCAN's narrower gaps the two crystals' bands overlap, so charge that passes between them may make the offsets too small.", "The joined cell has rearranged, moving an atom of H in CsH by 1.4 Å, and another search could end elsewhere."]}, "run_times": ["structure search with the learned potential PET-MAD and D3 (276 atoms): 587 s on 16 vCPUs (AMD EPYC).", "r²SCAN+rVV10 potentials and edges of a bulk crystal in our DFT code, 2 runs (2 to 16 atoms): 3 to 8 s each on 16 vCPUs (AMD EPYC).", "HSE06 band edges of a bulk crystal in our DFT code, 2 runs (2 to 16 atoms): 4 to 9 s each on 16 vCPUs (AMD EPYC).", "r²SCAN+rVV10 relaxation of a slab in our DFT code, 3 runs (84 to 276 atoms): 58 to 1,610 s each on 16 vCPUs (Intel Xeon).", "r²SCAN+rVV10 single point of a slab in our DFT code, 3 runs (84 to 276 atoms): 23 to 582 s each on 16 vCPUs (Intel Xeon)."]}